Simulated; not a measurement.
{"material": "Fddd TiGe₂(010) on R-3 ZnGeO₃(0001)", "family": "metals on semiconductors and insulators", "design": {"substrate": "ZnGeO3", "film": "TiGe2", "fit": 1}, "method": "One abrupt interface between two stoichiometric slabs in vacuum, at 0 K, with the film strained to the substrate. Indices are on the axes of each space group's standard setting. Each crystal was relaxed beforehand in r²SCAN+rVV10 in VASP. The learned potential PET-MAD ranked its faces and endings, and with D3 chose the arrangement, and but for magnetic metals and some other magnets set the film's thinning and inner displacements and each slab's far face, which DFT holds as they are. r²SCAN+rVV10 in our DFT code (PAW, 480 eV, dipole correction) relaxed up to 6 Å on each side of the interface, and the same atoms of each slab alone, for up to three pairs of endings. The values are those of the pair with the highest work of separation less the cost of its two cuts, which is the potential's less what the bare slabs gain in DFT. Band edges are those of the unstrained bulk crystals in HSE06, plus any spin–orbit shift from r²SCAN in VASP, lined up by the atoms' potentials in each slab's middle, and followed to the interface along any field there.", "check_against_measurements": {"summary": "The barriers were compared with published measurements on 249 pairs, whatever face was measured and with a pair's two barriers related by its measured gap, and were 0.45 eV off for electrons and 0.53 for holes (root mean square), with the largest misses on wide gaps. Their differences between two substrates under one metal beat predicting none, though for electrons only narrowly without the gaps of over 5 eV, but those between two metals on one substrate didn't: they were 0.44 eV off against 0.38, though 70% of those measured at 0.2 eV or more had the right sign. The works were compared with those of 62 pairs, mostly from liquid drops on ceramics or glass and then raised by 28% (the median by which the solid metals' calculated surface energies exceed their liquids' measured surface tensions), and were 0.76 J/m² too high on average, most of all on nitrides, SiC and diamond, and their differences were worse than predicting none (1.04 against 0.54 J/m²). The dipole is unchecked. Where two metals' barriers were calculated to differ by 0.65 eV or more, the measured difference was typically a third of that, so a ranking of metals is the calculation's, and may not hold in real contacts. The 25 electron barriers that were calculated at 0.6 eV or less, with 1.5 eV or more for holes, were 0.5 eV too low on average. About a fifth of the library was added after this comparison: most of its magnets, ordered alloys and semimetals, every crystal of over 24 atoms, and those with Pr, Nd or a noble gas. Eleven electron barriers with those metals, seven of them Cr's, were then 0.77 eV off, or 0.43 without Cr on BN, which was 2.2 eV too low. Three more were stopped unfinished.", "properties": {"electron barrier": {"bar": "missed, with an error in a change of substrate of 0.63 eV, against a bar of 0.40 and 1.31 for predicting no change", "least_change_taken_as_resolved": "0.65 eV"}, "hole barrier": {"bar": "missed, with an error in a change of substrate of 0.80 eV, against a bar of 0.40 and 1.71 for predicting no change", "least_change_taken_as_resolved": "0.8 eV"}}, "failed": {"a barrier's change between two metals on one substrate": "an error of 0.44 eV, against a bar of 0.40 and 0.38 for predicting no change", "work of separation": "an error in a change of 1.04 J/m², against a bar of 0.45 and 0.54 for predicting no change"}}, "known_limit": "Against measurements of liquid metals on crystals with a gap, this method's works of separation did worse than predicting no change. They are those of ideal, clean faces, and can be many times the measured ones, above all on diamond, SiC and nitrides. Our DFT code often warns that a k-mesh, which is shifted off Γ, lacks the crystal's symmetry. For 107 bulk crystals with that warning, the HSE06 gaps were within 0.1 eV of VASP's. Its effect on the slabs is untested.", "warnings": ["Nothing tests how far the two crystals would react in time, or whether this interface could be grown. Other faces, endings or oxygen contents can give very different values."], "substrate": {"formula": "ZnGeO3", "space_group": "R-3", "lattice_lengths_A": [4.965, 4.965, 13.788], "face": "(0001)", "cells_in_the_ending": 1, "outer_planes_before_relaxing": "Zn, O₃ at 0.8 Å, Ge₂ at 1.8 Å, O₃ at 2.9 Å", "on_the_relaxed_bare_face": "each element's outermost atom lies at a depth of 0.0 Å for Zn, 0.3 Å for O and 1.2 Å for Ge", "hse06_gap_eV": 4.46, "r2scan_rvv10_gap_without_spin_orbit_coupling_eV": 3.2, "spin_orbit_coupling_included": true, "bare_ionisation_energy_eV": 7.7, "bare_electron_affinity_eV": 3.24}, "film": {"formula": "TiGe2", "space_group": "Fddd", "lattice_lengths_A": [5.016, 8.589, 8.74], "face": "(010)", "cells_in_the_ending": 1, "outer_planes_before_relaxing": "Ge, Ti at 0.7 Å, Ge at 1.4 Å, Ge at 2.1 Å", "on_the_relaxed_bare_face": "each element's outermost atom lies at a depth of 0.0 Å for Ge and 0.7 Å for Ti", "note": "The lattice lengths are the unstrained crystal's, and the bare levels the strained film's.", "bare_work_function_eV": 4.61}, "fit": "1 cell of TiGe₂(010) on 1 of ZnGeO₃(0001), with [101] along [1-210], in 21.4 Å² and 58 atoms; the film is strained by −1.0% and −1.6% in the plane and +0.9% along its normal", "values": {"electron_barrier_eV": 0.87, "hole_barrier_eV": 3.59, "work_of_separation_J_per_m2": 0.9, "shortest_distance_across_A": 2.46, "interface_dipole_eV": 0.5}, "standard_errors": {}, "definitions": {"electron_barrier_eV": "The substrate's conduction edge less the Fermi level.", "hole_barrier_eV": "The Fermi level less the substrate's valence edge.", "work_of_separation_J_per_m2": "The energy to part the interface into two relaxed slabs, with the film still strained.", "shortest_distance_across_A": "The shortest distance between an atom of the substrate and one of the film.", "interface_dipole_eV": "How far joining raises the film's levels against the substrate's, from where a common vacuum level puts them."}, "search": ["the learned potential PET-MAD, with D3's dispersion, relaxed 32 placings, and has a work of separation of 1.05 J/m² for this one", "ZnGeO₃ ends, before relaxing and in one cell of its face, in Zn, O₃ at 0.8 Å, Ge₂ at 1.8 Å, O₃ at 2.9 Å", "TiGe₂ ends, before relaxing and in one cell of its face, in Ge, Ti at 0.7 Å, Ge at 1.4 Å, Ge at 2.1 Å"], "other_endings": [], "bonding": "shortest distance across 2.46 Å (Ge–O, the film's atom first); contacts within 1.17 times their covalent radii and 0.7 Å of both atoms' shortest: Ti–O 4.7 per nm² at 2.51 Å, Ge–Zn 9.4 per nm² at 2.65–2.74 Å, Ti–Zn 4.7 per nm² at 2.91 Å", "structure": {"cell_A": [[4.965, 0.0, 0.0], [-2.483, 4.3, 0.0], [0.0, 0.0, 43.2]], "symbols": "Zn O O O Ge Ge O O O Zn Zn O O O Ge Ge O O O Zn Zn O O O Ge Ge O O O Zn Zn O O O Ge Ge O O O Zn Ge Ti Ge Ge Ti Ge Ge Ti Ge Ge Ti Ge Ge Ti Ge Ge Ti Ge", "substrate_atoms": 40, "positions_from_the_learned_potential_A": [[-2.48, 4.3, 6.53], [1.58, 2.68, 6.81], [4.01, 1.6, 6.81], [1.86, 0.02, 6.81], [-0.0, 2.87, 7.77], [2.48, 1.43, 7.92], [0.87, 1.6, 8.92], [-1.53, 2.75, 8.92], [0.67, 4.25, 8.92], [2.48, 4.3, 9.74], [0.0, 2.87, 10.63], [4.11, 1.25, 11.42], [1.51, 0.12, 11.42], [1.83, 2.93, 11.42], [2.48, 1.43, 12.33], [2.48, 4.3, 12.62], [3.34, 0.19, 13.53], [0.97, 1.31, 13.53], [3.13, 2.8, 13.53], [-0.0, 2.87, 14.31], [2.48, 1.43, 15.24], [-0.86, 4.11, 16.01], [1.51, 2.99, 16.01], [-0.65, 1.5, 16.01], [0.0, 0.0, 16.92], [-0.0, 2.87, 17.22], [-1.62, 3.05, 18.13], [0.97, 4.18, 18.13], [0.65, 1.37, 18.13], [2.48, 1.43, 18.84], [0.02, 0.03, 19.81], [1.63, 2.71, 20.63], [-0.89, 1.6, 20.64], [1.86, 0.11, 20.61], [0.04, 2.93, 21.59], [2.53, 1.48, 21.74], [0.99, 1.7, 22.87], [-1.51, 2.82, 22.67], [3.19, 0.01, 22.67], [0.03, 0.04, 23.41], [1.17, 2.04, 36.67], [3.65, 2.03, 35.92], [-0.07, 4.18, 35.42], [2.41, 4.18, 34.78], [1.17, 2.03, 33.86], [3.65, 2.03, 33.18], [-0.07, 4.17, 32.52], [2.41, 4.18, 31.79], [1.17, 2.03, 31.06], [3.65, 2.03, 30.33], [-0.07, 4.18, 29.56], [2.4, 4.17, 28.91], [1.17, 2.0, 28.17], [3.66, 2.05, 27.57], [-0.03, 4.18, 26.62], [2.47, 4.06, 26.03], [1.04, 1.99, 25.24], [3.49, 1.74, 24.89]], "relaxed_positions_A": [[-2.48, 4.3, 6.53], [1.58, 2.68, 6.81], [4.01, 1.6, 6.81], [1.86, 0.02, 6.81], [-0.0, 2.87, 7.77], [2.48, 1.43, 7.92], [0.87, 1.6, 8.92], [-1.53, 2.75, 8.92], [0.67, 4.25, 8.92], [2.48, 4.3, 9.74], [0.0, 2.87, 10.63], [4.11, 1.25, 11.42], [1.51, 0.12, 11.42], [1.83, 2.93, 11.42], [2.48, 1.43, 12.33], [2.48, 4.3, 12.62], [3.34, 0.19, 13.53], [0.97, 1.31, 13.53], [3.13, 2.8, 13.53], [0.0, 2.87, 14.31], [2.48, 1.43, 15.24], [-0.86, 4.11, 16.01], [1.51, 2.99, 16.01], [-0.65, 1.5, 16.01], [0.0, 0.0, 16.92], [0.0, 2.87, 17.22], [-1.62, 3.05, 18.13], [0.97, 4.18, 18.13], [0.65, 1.37, 18.13], [2.48, 1.43, 18.88], [0.02, 0.03, 19.85], [1.62, 2.71, 20.61], [-0.9, 1.61, 20.63], [1.86, 0.11, 20.6], [0.04, 2.93, 21.6], [2.52, 1.48, 21.75], [0.97, 1.69, 22.84], [-1.51, 2.82, 22.66], [3.19, 0.02, 22.66], [0.01, 0.04, 23.44], [1.16, 2.0, 36.75], [3.65, 2.0, 36.0], [-0.08, 4.15, 35.5], [2.41, 4.15, 34.86], [1.17, 1.99, 33.94], [3.65, 1.99, 33.26], [-0.08, 4.14, 32.6], [2.41, 4.14, 31.87], [1.17, 1.99, 31.14], [3.65, 1.99, 30.41], [-0.07, 4.14, 29.62], [2.41, 4.15, 28.98], [1.18, 1.99, 28.24], [3.66, 2.02, 27.64], [-0.04, 4.17, 26.64], [2.45, 4.08, 26.08], [1.06, 1.98, 25.33], [3.51, 1.83, 24.91]], "largest_force_eV_per_A": 0.063}, "run_times": ["structure search with the learned potential PET-MAD and D3 (58 atoms): 179 s on 16 vCPUs (Intel Xeon).", "r²SCAN+rVV10 potentials and edges of a bulk crystal in our DFT code (10 atoms): 5 s on 16 vCPUs (AMD EPYC).", "HSE06 band edges of a bulk crystal in our DFT code (10 atoms): 26 s on 16 vCPUs (Intel Xeon).", "r²SCAN+rVV10 relaxation of a slab in our DFT code, 3 runs (18 to 58 atoms): 64 to 124 s each on 16 vCPUs (AMD EPYC).", "r²SCAN+rVV10 single point of a slab in our DFT code, 3 runs (18 to 58 atoms): 22 to 153 s each on 16 vCPUs (AMD EPYC, Intel Xeon)."]}